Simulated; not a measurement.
{"material": "I4/mmm Pt₂Si(100) on I4/mmm Sr₂TiO₄(001)", "family": "metals on semiconductors and insulators", "design": {"substrate": "Sr2TiO4", "film": "Pt2Si", "fit": 1}, "method": "One abrupt interface between two stoichiometric slabs in vacuum, at 0 K, with the film strained to the substrate. Indices are on the axes of each space group's standard setting. Each crystal was relaxed beforehand in r²SCAN+rVV10 in VASP. The learned potential PET-MAD ranked its faces and endings, and with D3 chose the arrangement, and but for magnetic metals and some other magnets set the film's thinning and inner displacements and each slab's far face, which DFT holds as they are. r²SCAN+rVV10 in our DFT code (PAW, 480 eV, dipole correction) relaxed up to 6 Å on each side of the interface, and the same atoms of each slab alone, for up to three pairs of endings. The values are those of the pair with the highest work of separation less the cost of its two cuts, which is the potential's less what the bare slabs gain in DFT. Band edges are those of the unstrained bulk crystals in HSE06, plus any spin–orbit shift from r²SCAN in VASP, lined up by the atoms' potentials in each slab's middle, and followed to the interface along any field there.", "check_against_measurements": {"summary": "The barriers were compared with published measurements on 249 pairs, whatever face was measured and with a pair's two barriers related by its measured gap, and were 0.45 eV off for electrons and 0.53 for holes (root mean square), with the largest misses on wide gaps. Their differences between two substrates under one metal beat predicting none, though for electrons only narrowly without the gaps of over 5 eV, but those between two metals on one substrate didn't: they were 0.44 eV off against 0.38, though 70% of those measured at 0.2 eV or more had the right sign. The works were compared with those of 62 pairs, mostly from liquid drops on ceramics or glass and then raised by 28% (the median by which the solid metals' calculated surface energies exceed their liquids' measured surface tensions), and were 0.76 J/m² too high on average, most of all on nitrides, SiC and diamond, and their differences were worse than predicting none (1.04 against 0.54 J/m²). The dipole is unchecked. Where two metals' barriers were calculated to differ by 0.65 eV or more, the measured difference was typically a third of that, so a ranking of metals is the calculation's, and may not hold in real contacts. The 25 electron barriers that were calculated at 0.6 eV or less, with 1.5 eV or more for holes, were 0.5 eV too low on average. About a fifth of the library was added after this comparison: most of its magnets, ordered alloys and semimetals, every crystal of over 24 atoms, and those with Pr, Nd or a noble gas. Eleven electron barriers with those metals, seven of them Cr's, were then 0.77 eV off, or 0.43 without Cr on BN, which was 2.2 eV too low. Three more were stopped unfinished.", "properties": {"electron barrier": {"bar": "missed, with an error in a change of substrate of 0.63 eV, against a bar of 0.40 and 1.31 for predicting no change", "least_change_taken_as_resolved": "0.65 eV"}, "hole barrier": {"bar": "missed, with an error in a change of substrate of 0.80 eV, against a bar of 0.40 and 1.71 for predicting no change", "least_change_taken_as_resolved": "0.8 eV"}}, "failed": {"a barrier's change between two metals on one substrate": "an error of 0.44 eV, against a bar of 0.40 and 0.38 for predicting no change", "work of separation": "an error in a change of 1.04 J/m², against a bar of 0.45 and 0.54 for predicting no change"}}, "known_limit": "Against measurements of liquid metals on crystals with a gap, this method's works of separation did worse than predicting no change. They are those of ideal, clean faces, and can be many times the measured ones, above all on diamond, SiC and nitrides. Our DFT code often warns that a k-mesh, which is shifted off Γ, lacks the crystal's symmetry. For 107 bulk crystals with that warning, the HSE06 gaps were within 0.1 eV of VASP's. Its effect on the slabs is untested.", "warnings": ["Nothing tests how far the two crystals would react in time, or whether this interface could be grown. Other faces, endings or oxygen contents can give very different values."], "substrate": {"formula": "Sr2TiO4", "space_group": "I4/mmm", "lattice_lengths_A": [3.881, 3.881, 12.579], "face": "(001)", "cells_in_the_ending": 1, "outer_planes_before_relaxing": "SrO, TiO₂ at 2.0 Å", "on_the_relaxed_bare_face": "each element's outermost atom lies at a depth of 0.0 Å for O, 0.2 Å for Sr and 1.9 Å for Ti", "hse06_gap_eV": 3.53, "r2scan_rvv10_gap_without_spin_orbit_coupling_eV": 2.43, "spin_orbit_coupling_included": true, "bare_ionisation_energy_eV": 4.86, "bare_electron_affinity_eV": 1.32}, "film": {"formula": "Pt2Si", "space_group": "I4/mmm", "lattice_lengths_A": [3.938, 3.938, 5.954], "face": "(100)", "cells_in_the_ending": 1, "outer_planes_before_relaxing": "Pt₂Si, Pt₂Si at 2.0 Å", "on_the_relaxed_bare_face": "each element's outermost atom lies at a depth of 0.0 Å for Si and 0.2 Å for Pt", "note": "The lattice lengths are the unstrained crystal's, and the bare levels the strained film's.", "bare_work_function_eV": 5.36}, "fit": "2 cells of Pt₂Si(100) on 3 of Sr₂TiO₄(001), with [010] along [010], in 45.2 Å² and 99 atoms; the film is strained by −1.4% and −2.2% in the plane and +2.5% along its normal", "values": {"electron_barrier_eV": 0.91, "hole_barrier_eV": 2.63, "work_of_separation_J_per_m2": 1.4, "shortest_distance_across_A": 1.66, "interface_dipole_eV": 3.13}, "standard_errors": {}, "definitions": {"electron_barrier_eV": "The substrate's conduction edge less the Fermi level.", "hole_barrier_eV": "The Fermi level less the substrate's valence edge.", "work_of_separation_J_per_m2": "The energy to part the interface into two relaxed slabs, with the film still strained.", "shortest_distance_across_A": "The shortest distance between an atom of the substrate and one of the film.", "interface_dipole_eV": "How far joining raises the film's levels against the substrate's, from where a common vacuum level puts them."}, "search": ["the learned potential PET-MAD, with D3's dispersion, relaxed 32 placings, and has a work of separation of 1.48 J/m² for this one", "Sr₂TiO₄ ends, before relaxing and in one cell of its face, in SrO, TiO₂ at 2.0 Å", "Pt₂Si ends, before relaxing and in one cell of its face, in Pt₂Si, Pt₂Si at 2.0 Å"], "other_endings": [], "bonding": "shortest distance across 1.66 Å (Si–O, the film's atom first); contacts within 1.17 times their covalent radii and 0.7 Å of both atoms' shortest: Si–O 2.2 per nm² at 1.66 Å, Pt–Sr 8.9 per nm² at 3.13–3.39 Å", "structure": {"cell_A": [[3.881, 0.0, 0.0], [0.0, 11.644, 0.0], [0.0, 0.0, 43.2]], "symbols": "O Sr Ti O O Sr O O Sr Ti O O Sr O O Sr Ti O O Sr O O Sr Ti O O Sr O O Sr Ti O O Sr O O Sr Ti O O Sr O O Sr Ti O O Sr O O Sr Ti O O Sr O O Sr Ti O O Sr O Pt Pt Si Pt Pt Si Pt Pt Si Pt Pt Si Pt Pt Si Pt Pt Si Pt Pt Si Pt Pt Si Pt Pt Si Pt Pt Si Pt Pt Si Pt Pt Si", "substrate_atoms": 63, "positions_from_the_learned_potential_A": [[3.87, 11.64, 6.84], [1.95, 1.95, 7.0], [0.0, 0.0, 8.78], [1.94, 0.0, 8.79], [3.88, 1.94, 8.79], [1.94, 1.94, 10.63], [3.88, 0.0, 10.79], [1.94, 1.94, 13.1], [0.0, 0.0, 13.26], [1.94, 1.94, 15.09], [0.0, 1.94, 15.09], [1.94, 0.0, 15.09], [0.0, 0.0, 16.92], [1.94, 1.94, 17.08], [0.0, 11.54, 19.36], [1.94, 1.94, 19.56], [0.0, 0.01, 21.43], [1.95, 11.64, 21.36], [0.0, 1.94, 21.29], [1.95, 1.94, 23.27], [0.0, 3.84, 23.27], [3.87, 3.88, 6.84], [1.95, 5.83, 7.0], [0.0, 3.89, 8.78], [1.94, 3.88, 8.79], [3.88, 5.82, 8.79], [1.94, 5.82, 10.63], [3.88, 3.88, 10.79], [1.94, 5.82, 13.1], [0.0, 3.88, 13.26], [1.94, 5.82, 15.09], [0.0, 5.82, 15.09], [1.94, 3.88, 15.09], [0.0, 3.88, 16.92], [1.94, 5.82, 17.08], [0.0, 3.98, 19.36], [1.94, 5.72, 19.57], [0.0, 3.86, 21.43], [1.95, 3.88, 21.36], [0.01, 5.87, 21.49], [1.94, 5.71, 23.32], [0.01, 7.77, 23.76], [3.87, 7.76, 6.84], [1.95, 9.71, 7.0], [0.0, 7.77, 8.78], [1.94, 7.76, 8.79], [3.88, 9.7, 8.79], [1.94, 9.71, 10.63], [3.88, 7.76, 10.79], [1.94, 9.7, 13.1], [0.0, 7.76, 13.26], [1.94, 9.7, 15.09], [0.0, 9.7, 15.09], [1.94, 7.76, 15.09], [0.0, 7.76, 16.92], [1.94, 9.7, 17.08], [0.0, 7.76, 19.45], [1.94, 9.8, 19.57], [0.0, 7.76, 21.29], [1.95, 7.76, 21.53], [0.01, 9.66, 21.49], [1.94, 9.81, 23.32], [0.0, 0.05, 23.27], [0.01, 0.43, 36.28], [0.01, 9.26, 36.29], [1.95, 10.67, 36.36], [1.95, 9.22, 34.28], [1.95, 0.48, 34.28], [0.01, 1.94, 34.4], [0.01, 0.5, 32.29], [0.01, 9.19, 32.29], [1.95, 10.67, 32.31], [1.95, 9.23, 30.3], [1.95, 0.45, 30.29], [0.01, 1.94, 30.28], [0.01, 0.46, 28.32], [0.01, 9.19, 28.31], [1.95, 10.63, 28.18], [1.95, 9.08, 26.33], [1.95, 0.53, 26.3], [0.01, 1.94, 26.31], [0.01, 6.25, 36.28], [0.01, 3.43, 36.29], [1.95, 4.85, 36.36], [1.95, 3.4, 34.28], [1.95, 6.3, 34.28], [0.01, 7.76, 34.4], [0.01, 6.32, 32.29], [0.01, 3.37, 32.29], [1.95, 4.85, 32.31], [1.95, 3.42, 30.29], [1.95, 6.29, 30.3], [0.01, 7.76, 30.26], [0.01, 6.33, 28.3], [0.01, 3.42, 28.32], [1.95, 4.89, 28.18], [1.95, 3.35, 26.3], [1.95, 6.45, 26.33], [0.01, 7.76, 25.42]], "relaxed_positions_A": [[3.87, 11.64, 6.84], [1.95, 1.95, 7.0], [0.0, 0.0, 8.78], [1.94, 0.0, 8.79], [3.88, 1.94, 8.79], [1.94, 1.94, 10.63], [3.88, 0.0, 10.79], [1.94, 1.94, 13.1], [0.0, 0.0, 13.26], [1.94, 1.94, 15.09], [0.0, 1.94, 15.09], [1.94, 0.0, 15.09], [0.0, 0.0, 16.92], [1.94, 1.94, 17.08], [0.0, 11.54, 19.35], [1.94, 1.94, 19.54], [0.0, 0.01, 21.41], [1.94, 11.65, 21.34], [0.0, 1.94, 21.28], [1.94, 1.94, 23.24], [0.0, 3.84, 23.26], [3.87, 3.88, 6.84], [1.95, 5.83, 7.0], [0.0, 3.89, 8.78], [1.94, 3.88, 8.79], [3.88, 5.82, 8.79], [1.94, 5.82, 10.63], [3.88, 3.88, 10.79], [1.94, 5.82, 13.1], [0.0, 3.88, 13.26], [1.94, 5.82, 15.09], [0.0, 5.82, 15.09], [1.94, 3.88, 15.09], [0.0, 3.88, 16.92], [1.94, 5.82, 17.08], [0.0, 3.98, 19.35], [1.94, 5.73, 19.56], [0.0, 3.87, 21.41], [1.94, 3.88, 21.34], [0.0, 5.86, 21.47], [1.94, 5.69, 23.32], [0.01, 7.76, 23.75], [3.87, 7.76, 6.84], [1.95, 9.71, 7.0], [0.0, 7.77, 8.78], [1.94, 7.76, 8.79], [3.88, 9.7, 8.79], [1.94, 9.71, 10.63], [3.88, 7.76, 10.79], [1.94, 9.7, 13.1], [0.0, 7.76, 13.26], [1.94, 9.7, 15.09], [0.0, 9.7, 15.09], [1.94, 7.76, 15.09], [0.0, 7.76, 16.92], [1.94, 9.7, 17.08], [0.0, 7.76, 19.44], [1.94, 9.8, 19.56], [0.0, 7.76, 21.29], [1.94, 7.76, 21.52], [0.0, 9.66, 21.47], [1.94, 9.83, 23.32], [0.0, 0.05, 23.26], [0.0, 0.43, 36.3], [0.0, 9.26, 36.3], [1.95, 10.67, 36.38], [1.95, 9.22, 34.3], [1.95, 0.48, 34.3], [0.01, 1.94, 34.42], [0.01, 0.5, 32.31], [0.01, 9.2, 32.31], [1.95, 10.67, 32.32], [1.95, 9.23, 30.3], [1.95, 0.46, 30.3], [0.01, 1.94, 30.28], [0.01, 0.46, 28.32], [0.01, 9.19, 28.3], [1.95, 10.63, 28.21], [1.95, 9.06, 26.35], [1.95, 0.56, 26.34], [0.01, 1.94, 26.3], [0.0, 6.26, 36.3], [0.0, 3.44, 36.3], [1.95, 4.85, 36.38], [1.95, 3.4, 34.3], [1.95, 6.3, 34.3], [0.01, 7.76, 34.42], [0.01, 6.33, 32.31], [0.01, 3.37, 32.31], [1.95, 4.85, 32.32], [1.95, 3.42, 30.3], [1.95, 6.29, 30.3], [0.01, 7.76, 30.26], [0.01, 6.33, 28.3], [0.01, 3.41, 28.32], [1.95, 4.89, 28.21], [1.95, 3.32, 26.34], [1.95, 6.46, 26.35], [0.01, 7.76, 25.41]], "largest_force_eV_per_A": 0.047}, "run_times": ["structure search with the learned potential PET-MAD and D3 (99 atoms): 167 s on 16 vCPUs (AMD EPYC).", "r²SCAN+rVV10 potentials and edges of a bulk crystal in our DFT code (7 atoms): 4 s on 16 vCPUs (AMD EPYC).", "HSE06 band edges of a bulk crystal in our DFT code (7 atoms): 5 s on 16 vCPUs (AMD EPYC).", "r²SCAN+rVV10 relaxation of a slab in our DFT code, 3 runs (36 to 99 atoms): 31 to 273 s each on 16 vCPUs (AMD EPYC).", "r²SCAN+rVV10 single point of a slab in our DFT code, 3 runs (36 to 99 atoms): 25 to 302 s each on 16 vCPUs (AMD EPYC)."]}